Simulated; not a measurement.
{"material": "Fm-3m La(111) on P2₁/c Ba₃P₁₄(010)", "family": "metals on semiconductors and insulators", "design": {"substrate": "Ba3P14", "film": "La Fm-3m", "fit": 1}, "method": "One abrupt interface between two stoichiometric slabs in vacuum, at 0 K, with the film strained to the substrate. Indices are on the axes of each space group's standard setting. Each crystal was relaxed beforehand in r²SCAN+rVV10 in VASP. The learned potential PET-MAD ranked its faces and endings, and with D3 chose the arrangement, and but for magnetic metals and some other magnets set the film's thinning and inner displacements and each slab's far face, which DFT holds as they are. r²SCAN+rVV10 in our DFT code (PAW, 480 eV, dipole correction) relaxed up to 6 Å on each side of the interface, and the same atoms of each slab alone, for up to three pairs of endings. The values are those of the pair with the highest work of separation less the cost of its two cuts, which is the potential's less what the bare slabs gain in DFT. Band edges are those of the unstrained bulk crystals in HSE06, plus any spin–orbit shift from r²SCAN in VASP, lined up by the atoms' potentials in each slab's middle, and followed to the interface along any field there.", "check_against_measurements": {"summary": "The barriers were compared with published measurements on 249 pairs, whatever face was measured and with a pair's two barriers related by its measured gap, and were 0.45 eV off for electrons and 0.53 for holes (root mean square), with the largest misses on wide gaps. Their differences between two substrates under one metal beat predicting none, though for electrons only narrowly without the gaps of over 5 eV, but those between two metals on one substrate didn't: they were 0.44 eV off against 0.38, though 70% of those measured at 0.2 eV or more had the right sign. The works were compared with those of 62 pairs, mostly from liquid drops on ceramics or glass and then raised by 28% (the median by which the solid metals' calculated surface energies exceed their liquids' measured surface tensions), and were 0.76 J/m² too high on average, most of all on nitrides, SiC and diamond, and their differences were worse than predicting none (1.04 against 0.54 J/m²). The dipole is unchecked. Where two metals' barriers were calculated to differ by 0.65 eV or more, the measured difference was typically a third of that, so a ranking of metals is the calculation's, and may not hold in real contacts. The 25 electron barriers that were calculated at 0.6 eV or less, with 1.5 eV or more for holes, were 0.5 eV too low on average. About a fifth of the library was added after this comparison: most of its magnets, ordered alloys and semimetals, every crystal of over 24 atoms, and those with Pr, Nd or a noble gas. Eleven electron barriers with those metals, seven of them Cr's, were then 0.77 eV off, or 0.43 without Cr on BN, which was 2.2 eV too low. Three more were stopped unfinished.", "properties": {"electron barrier": {"bar": "missed, with an error in a change of substrate of 0.63 eV, against a bar of 0.40 and 1.31 for predicting no change", "least_change_taken_as_resolved": "0.65 eV"}, "hole barrier": {"bar": "missed, with an error in a change of substrate of 0.80 eV, against a bar of 0.40 and 1.71 for predicting no change", "least_change_taken_as_resolved": "0.8 eV"}}, "failed": {"a barrier's change between two metals on one substrate": "an error of 0.44 eV, against a bar of 0.40 and 0.38 for predicting no change", "work of separation": "an error in a change of 1.04 J/m², against a bar of 0.45 and 0.54 for predicting no change"}}, "known_limit": "Against measurements of liquid metals on crystals with a gap, this method's works of separation did worse than predicting no change. They are those of ideal, clean faces, and can be many times the measured ones, above all on diamond, SiC and nitrides.", "warnings": ["Only those faces of Ba₃P₁₄ that have small cells were tried, so it may have one of lower energy.", "Nothing tests how far the two crystals would react in time, or whether this interface could be grown. Other faces, endings or oxygen contents can give very different values."], "caution": "Some of these results are doubtful; see the notes after them.", "substrate": {"formula": "Ba3P14", "space_group": "P2_1/c", "lattice_lengths_A": [6.536, 12.994, 11.892], "face": "(010)", "cells_in_the_ending": 1, "outer_planes_before_relaxing": "P, P at 0.8 Å, P at 1.2 Å, BaP at 1.6 Å (the cut goes through a plane of P₂, and leaves it partly filled, with P)", "on_the_relaxed_bare_face": "each element's outermost atom lies at a depth of 0.0 Å for P and 2.0 Å for Ba", "hse06_gap_eV": 2.43, "r2scan_rvv10_gap_without_spin_orbit_coupling_eV": 1.98, "spin_orbit_coupling_included": true, "bare_ionisation_energy_eV": 5.96, "bare_electron_affinity_eV": 3.53}, "film": {"formula": "La", "space_group": "Fm-3m", "lattice_lengths_A": [5.255, 5.255, 5.255], "face": "(111)", "cells_in_the_ending": 1, "outer_planes_before_relaxing": "La, La at 3.0 Å", "note": "The lattice lengths are the unstrained crystal's, and the bare levels the strained film's.", "bare_work_function_eV": 3.4}, "fit": "11 cells of La(111) on 2 of Ba₃P₁₄(010), with [2-31] along [101], in 130.5 Å² and 146 atoms; the film is strained by +2.7% and −3.3% in the plane and +0.7% along its normal", "values": {"electron_barrier_eV": 0.93, "hole_barrier_eV": 1.51, "work_of_separation_J_per_m2": 2.8, "shortest_distance_across_A": 2.72, "interface_dipole_eV": -1.06}, "standard_errors": {}, "definitions": {"electron_barrier_eV": "The substrate's conduction edge less the Fermi level.", "hole_barrier_eV": "The Fermi level less the substrate's valence edge.", "work_of_separation_J_per_m2": "The energy to part the interface into two relaxed slabs, with the film still strained.", "shortest_distance_across_A": "The shortest distance between an atom of the substrate and one of the film.", "interface_dipole_eV": "How far joining raises the film's levels against the substrate's, from where a common vacuum level puts them."}, "search": ["the learned potential PET-MAD, with D3's dispersion, relaxed 32 placings, and has a work of separation of 2.29 J/m² for this one", "Ba₃P₁₄ ends, before relaxing and in one cell of its face, in P, P at 0.8 Å, P at 1.2 Å, BaP at 1.6 Å (the cut goes through a plane of P₂, and leaves it partly filled, with P)"], "other_endings": [], "bonding": "shortest distance across 2.72 Å (La–P, the film's atom first); contacts within 1.17 times their covalent radii and 0.7 Å of both atoms' shortest: La–P 34.5 per nm² at 2.72–3.42 Å", "structure": {"cell_A": [[-0.079, 9.985, 0.0], [-13.073, 0.0, 0.0], [0.0, 0.0, 44.8]], "symbols": "P P P Ba P P P P Ba P P P P Ba P P P P P P Ba P P P P Ba P P P P Ba P P P P P P Ba P P P P Ba P P P P Ba P P P P P P Ba P P P P Ba P P P P Ba P P P P P P Ba P P P P Ba P P P P Ba P P P P P P Ba P P P P Ba P P P P Ba P P P La La La La La La La La La La La La La La La La La La La La La La La La La La La La La La La La La La La La La La La La La La La La", "substrate_atoms": 102, "positions_from_the_learned_potential_A": [[-2.27, 3.5, 7.23], [-0.78, 2.15, 8.12], [-2.0, 0.36, 8.46], [-1.56, 5.82, 9.24], [-3.79, 3.34, 8.72], [-3.6, 1.27, 9.56], [-0.6, 3.01, 10.15], [-2.68, 2.96, 10.73], [-6.54, 0.03, 10.97], [-4.02, 6.88, 11.01], [-6.04, 6.82, 11.72], [-2.97, 8.58, 12.01], [-2.71, 6.45, 12.81], [-5.19, 3.73, 12.89], [-4.43, 9.51, 13.29], [-5.66, 7.73, 13.7], [-0.81, 1.39, 13.83], [-4.12, 6.39, 14.46], [-2.35, 2.74, 14.6], [-1.12, 4.51, 15.0], [-1.98, 8.75, 15.44], [-5.95, 1.47, 15.47], [-6.22, 3.59, 16.29], [-2.71, 1.83, 16.57], [-0.69, 1.87, 17.29], [-3.31, 4.99, 17.4], [-5.93, 8.12, 17.5], [-3.9, 8.15, 18.22], [-0.4, 6.4, 18.5], [-0.67, 8.51, 19.32], [-4.64, 1.24, 19.36], [-5.49, 5.47, 19.79], [-4.27, 7.25, 20.19], [-2.5, 3.6, 20.33], [-5.8, 8.59, 20.96], [-0.96, 2.25, 21.1], [-2.2, 0.49, 21.61], [-1.49, 6.23, 22.02], [-3.85, 3.58, 22.03], [-3.67, 1.49, 22.87], [-0.53, 3.14, 23.07], [-2.54, 3.18, 23.83], [-6.68, 0.14, 23.98], [-4.03, 8.2, 23.48], [-5.8, 7.24, 24.34], [-2.91, 8.58, 25.27], [-2.63, 6.65, 26.16], [-5.14, 4.5, 25.38], [-4.41, 9.6, 26.62], [-5.93, 7.98, 26.44], [-4.69, 4.47, 28.52], [-8.81, 3.5, 7.23], [-7.32, 2.15, 8.12], [-8.54, 0.36, 8.46], [-8.1, 5.82, 9.24], [-10.33, 3.34, 8.72], [-10.13, 1.27, 9.56], [-7.13, 3.01, 10.15], [-9.22, 2.96, 10.73], [-0.0, 0.03, 10.97], [-10.55, 6.88, 11.01], [-12.57, 6.82, 11.72], [-9.51, 8.58, 12.01], [-9.25, 6.45, 12.81], [-11.73, 3.73, 12.89], [-10.97, 9.51, 13.29], [-12.19, 7.73, 13.7], [-7.35, 1.39, 13.83], [-10.66, 6.39, 14.46], [-8.89, 2.74, 14.6], [-7.66, 4.51, 15.0], [-8.52, 8.75, 15.44], [-12.48, 1.47, 15.47], [-12.75, 3.59, 16.29], [-9.25, 1.83, 16.57], [-7.22, 1.87, 17.29], [-9.84, 4.99, 17.4], [-12.47, 8.12, 17.5], [-10.44, 8.15, 18.22], [-6.94, 6.4, 18.5], [-7.2, 8.51, 19.32], [-11.17, 1.24, 19.36], [-12.03, 5.47, 19.79], [-10.8, 7.25, 20.19], [-9.03, 3.6, 20.33], [-12.34, 8.59, 20.96], [-7.49, 2.25, 21.1], [-8.73, 0.47, 21.52], [-8.0, 6.3, 21.9], [-10.42, 3.58, 21.98], [-10.13, 1.46, 22.81], [-7.06, 3.23, 23.01], [-9.07, 3.18, 23.72], [-12.95, 9.93, 23.8], [-9.89, 6.9, 24.86], [-12.09, 6.82, 25.21], [-9.4, 0.64, 26.47], [-8.54, 5.73, 26.18], [-11.39, 3.72, 25.61], [-11.6, 0.59, 26.86], [-12.47, 6.17, 27.25], [-9.22, 4.57, 27.93], [-13.04, 5.83, 37.57], [-11.06, 5.23, 34.76], [-11.02, 3.17, 31.98], [-11.47, 5.26, 29.75], [-10.64, 3.11, 37.57], [-8.66, 2.5, 34.76], [-8.6, 0.1, 31.66], [-9.93, 1.92, 28.97], [-11.88, 9.47, 37.57], [-9.9, 8.86, 34.76], [-9.69, 7.11, 31.74], [-10.17, 7.96, 27.51], [-7.08, 4.02, 37.57], [-5.11, 3.41, 34.76], [-5.16, 1.26, 31.73], [-6.92, 2.88, 29.59], [-8.24, 0.39, 37.57], [-6.34, 9.77, 34.76], [-5.96, 7.82, 31.95], [-7.07, 9.97, 28.24], [-9.48, 6.74, 37.57], [-7.5, 6.14, 34.76], [-7.84, 4.15, 32.24], [-7.11, 6.29, 28.74], [-3.52, 4.93, 37.57], [-1.55, 4.32, 34.76], [-1.59, 2.52, 31.8], [-1.8, 4.79, 28.05], [-4.68, 1.3, 37.57], [-2.71, 0.69, 34.76], [-2.28, 9.15, 31.55], [-3.68, 1.63, 28.7], [-5.92, 7.65, 37.57], [-3.95, 7.04, 34.76], [-4.23, 4.8, 31.35], [-4.06, 7.45, 28.73], [-1.12, 2.2, 37.57], [-12.22, 1.6, 34.76], [-12.1, 9.3, 31.57], [-0.08, 1.77, 29.25], [-2.36, 8.56, 37.57], [-0.39, 7.95, 34.76], [-0.73, 6.04, 31.65], [-0.86, 8.59, 27.42]], "relaxed_positions_A": [[-2.27, 3.5, 7.23], [-0.78, 2.15, 8.12], [-2.0, 0.36, 8.46], [-1.56, 5.82, 9.24], [-3.79, 3.34, 8.72], [-3.6, 1.27, 9.56], [-0.6, 3.01, 10.15], [-2.68, 2.96, 10.73], [-6.54, 0.03, 10.97], [-4.02, 6.88, 11.01], [-6.04, 6.82, 11.72], [-2.97, 8.58, 12.01], [-2.71, 6.45, 12.81], [-5.19, 3.73, 12.89], [-4.43, 9.51, 13.29], [-5.66, 7.73, 13.7], [-0.81, 1.39, 13.83], [-4.12, 6.39, 14.46], [-2.35, 2.74, 14.6], [-1.12, 4.51, 15.0], [-1.98, 8.75, 15.44], [-5.95, 1.47, 15.47], [-6.22, 3.59, 16.29], [-2.71, 1.83, 16.57], [-0.69, 1.87, 17.29], [-3.31, 4.99, 17.4], [-5.93, 8.12, 17.5], [-3.9, 8.15, 18.22], [-0.4, 6.4, 18.5], [-0.67, 8.51, 19.32], [-4.64, 1.24, 19.36], [-5.49, 5.47, 19.79], [-4.27, 7.25, 20.19], [-2.5, 3.6, 20.33], [-5.8, 8.59, 20.96], [-0.96, 2.25, 21.1], [-2.15, 0.47, 21.55], [-1.32, 6.19, 22.08], [-3.85, 3.52, 22.02], [-3.59, 1.4, 22.86], [-0.54, 3.11, 23.07], [-2.54, 3.1, 23.85], [-6.51, 0.19, 23.96], [-4.95, 7.51, 24.0], [-6.94, 7.2, 25.01], [-3.46, 8.03, 25.48], [-2.76, 6.28, 26.56], [-5.0, 4.64, 25.32], [-5.99, 10.27, 27.2], [-6.84, 8.21, 26.96], [-5.12, 4.25, 28.86], [-8.81, 3.5, 7.23], [-7.32, 2.15, 8.12], [-8.54, 0.36, 8.46], [-8.1, 5.82, 9.24], [-10.33, 3.34, 8.72], [-10.13, 1.27, 9.56], [-7.13, 3.01, 10.15], [-9.22, 2.96, 10.73], [-0.0, 0.03, 10.97], [-10.55, 6.88, 11.01], [-12.57, 6.82, 11.72], [-9.51, 8.58, 12.01], [-9.25, 6.45, 12.81], [-11.73, 3.73, 12.89], [-10.97, 9.51, 13.29], [-12.19, 7.73, 13.7], [-7.35, 1.39, 13.83], [-10.66, 6.39, 14.46], [-8.89, 2.74, 14.6], [-7.66, 4.51, 15.0], [-8.52, 8.75, 15.44], [-12.48, 1.47, 15.47], [-12.75, 3.59, 16.29], [-9.25, 1.83, 16.57], [-7.22, 1.87, 17.29], [-9.84, 4.99, 17.4], [-12.47, 8.12, 17.5], [-10.44, 8.15, 18.22], [-6.94, 6.4, 18.5], [-7.2, 8.51, 19.32], [-11.17, 1.24, 19.36], [-12.03, 5.47, 19.79], [-10.8, 7.25, 20.19], [-9.03, 3.6, 20.33], [-12.34, 8.59, 20.96], [-7.49, 2.25, 21.1], [-8.7, 0.49, 21.6], [-8.11, 6.37, 21.98], [-10.39, 3.58, 22.0], [-10.06, 1.51, 22.9], [-7.05, 3.29, 23.01], [-9.03, 3.26, 23.8], [-12.83, 9.88, 23.72], [-10.94, 6.98, 23.81], [-12.8, 6.82, 24.93], [-9.58, 0.74, 26.75], [-9.45, 5.01, 27.78], [-11.57, 3.82, 25.57], [-11.8, 0.54, 26.85], [-12.55, 6.37, 27.09], [-9.26, 4.35, 29.99], [-11.52, 4.95, 37.95], [-9.55, 4.34, 35.14], [-11.14, 3.22, 32.07], [-11.22, 6.54, 29.53], [-9.12, 2.22, 37.95], [-7.15, 1.62, 35.14], [-8.68, 0.03, 32.36], [-10.55, 1.83, 29.25], [-10.36, 8.58, 37.95], [-8.39, 7.97, 35.14], [-9.41, 6.33, 32.26], [-10.04, 7.84, 26.31], [-5.57, 3.13, 37.95], [-3.59, 2.52, 35.14], [-5.02, 0.75, 32.31], [-7.59, 2.82, 27.65], [-6.73, -0.5, 37.95], [-4.83, 8.88, 35.14], [-6.13, 7.46, 32.28], [-7.98, 9.54, 29.36], [-7.96, 5.85, 37.95], [-5.99, 5.25, 35.14], [-7.07, 3.26, 31.48], [-7.22, 6.23, 29.16], [-2.01, 4.04, 37.95], [-0.04, 3.43, 35.14], [-1.48, 1.91, 32.31], [-1.7, 4.85, 28.61], [-3.17, 0.41, 37.95], [-1.19, -0.2, 35.14], [-2.39, 8.39, 31.47], [-4.17, 1.56, 29.16], [-4.41, 6.76, 37.95], [-2.43, 6.15, 35.14], [-3.94, 4.79, 31.64], [-4.37, 7.84, 28.4], [0.39, 1.31, 37.95], [-10.71, 0.71, 35.14], [-12.07, 9.32, 32.11], [-0.53, 1.37, 29.29], [-0.85, 7.67, 37.95], [1.12, 7.06, 35.14], [-0.46, 5.57, 32.15], [-1.05, 8.68, 26.95]], "largest_force_eV_per_A": 0.157}, "notes_on_the_results": {"warnings": ["Ba₃P₁₄'s bare levels, and so the dipole, are those of its partly filled plane, and may be far from a real surface's. So may the line-up, where the crystals hardly bond.", "The joined cell has rearranged, moving an atom of P in Ba₃P₁₄ by 3.5 Å and an atom of La in La by 2.8 Å, and another search could end elsewhere.", "The crystals have begun to react or mix, and the values include that. These atoms have lost at least half of their shortest bonds to their own crystal, and are bonded to the other: 9 P of Ba₃P₁₄ (from P to La).", "In the joined cell, through much of the slab of La, some distances between neighbours have changed by about 0.6 Å beyond any strain, so it may no longer have the structure that is named.", "Relaxation hadn't settled in the joined cell (0.16 eV/Å)."]}, "run_times": ["structure search with the learned potential PET-MAD and D3 (146 atoms): 335 s on 16 vCPUs (Intel Xeon).", "r²SCAN+rVV10 potentials and edges of a bulk crystal in our DFT code (34 atoms): 13 s on 16 vCPUs (AMD EPYC).", "HSE06 band edges of a bulk crystal in our DFT code (34 atoms): 10 s on 60 vCPUs (AMD EPYC).", "r²SCAN+rVV10 relaxation of a slab in our DFT code, 4 runs (102 to 146 atoms): 92 to 3,123 s each on 16 vCPUs (AMD EPYC, Intel Xeon).", "r²SCAN+rVV10 single point of a slab in our DFT code (146 atoms): 269 s on 60 vCPUs (Intel Xeon).", "r²SCAN+rVV10 single point of a slab in our DFT code (102 atoms): 124 s on 16 vCPUs (AMD EPYC).", "r²SCAN+rVV10 relaxation of a slab in our DFT code, 2 runs (44 atoms): 762 to 904 s each on 16 vCPUs (AMD EPYC, Intel Xeon).", "r²SCAN+rVV10 single point of a slab in our DFT code (44 atoms): 264 s on 16 vCPUs (AMD EPYC)."]}